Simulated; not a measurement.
{"property": "segregation of a dopant, solute or vacancy to a planar fault", "host": "RhAl", "host_structure": "B2", "fault": "antiphase boundary on (1 1 0), with a shift of 1/2[1 -1 1]", "guest": "Ti on a site of Rh", "series": ["Guests on sites of Rh at the antiphase boundary on (1 1 0), with a shift of 1/2[1 -1 1] in B2 RhAl"], "definition": "A segregation energy is that of the cell with the guest at a site, less that with it at the reference, 11.6 Å from the fault's middle. A negative one means that the fault binds the guest. As the clean fault relaxed, its two sides moved 0.8 Å sideways from the ideal structure's.", "method": "r²SCAN, with plane waves and PAW, in a fixed periodic cell of 132 sites, in which the faults lie 23 Å apart and the guest 8.4 Å from its images. The learned potential PET-MAD, which knows no charge, relaxed 15 starts, with the guest or its neighbours pushed off each site. r²SCAN relaxed every atom, from each ideal site, keeping each start's symmetry. The plane waves faded out smoothly about a cutoff of 450 eV, with Gaussian smearing of 0.2 eV, and energies are taken to zero width. It was relaxed on 3×3×1 k-points, and its energy is on 9×8×2. The DFT code's search for lower electronic states ran on each final structure, on the coarser mesh, and included magnetic ones. PBEsol and RPBE repeated the main sites as single points on r²SCAN's structures, at 360 and 360 eV. The structures were scaled by 0.998 for PBEsol and 1.014 for RPBE, which brings the pure host to that functional's own volume. There is no spin–orbit coupling, and no vibration or temperature. Neighbours are listed out to 3.15 Å, or to 1.22 times the nearest one's distance if that is more. The ideal sites, and any forms of the potential's, were relaxed both from a moment of 2 μB on the guest and from none.", "known_errors": "These segregation energies haven't been checked against measurements. Wider or longer cells, or denser k-meshes, moved the energies of ten substitutional solutes in nonmagnetic elemental metals by 0.005 eV (5%) on average, and at most by 0.02. Larger cells weren't tried in compounds. A search with three times the starts and no symmetry changed one of 13 cases drawn at random, none of them an interstitial, by over 0.01 eV. That was Ni in TiN, by 0.06, which can leave its site in several directions. A metal's expansion is an estimate, corrected by the finer mesh's stress and a guessed stiffness, and can differ by 0.05 Å from its relaxed structure's.", "doubts": ["Some of these results are doubtful; see the notes after them."], "segregation_energy_on_the_site_nearest_the_fault's_middle_eV": {"r2SCAN": -0.784, "PBEsol": -0.861, "RPBE": -0.736}, "agreement": "The methods agree on the sign. They span 0.125, or 16% of their mean size.", "sites": [{"height_ang": 1.15, "segregation_energy_eV": {"r2SCAN": -0.784, "PBEsol": -0.861, "RPBE": -0.736}, "r2SCAN": {"without_the_guest": {"neighbours_ang": "2 Al at 2.518, 1 Al at 2.560, 2 Al at 2.568, 2 Al at 2.594, 1 Rh at 2.924, 2 Rh at 2.979, 2 Rh at 2.995, 1 Rh at 3.028", "bader_charge_e": -2.16}, "neighbours_ang": "2 Rh at 2.614, 2 Al at 2.648, 1 Al at 2.651, 2 Al at 2.776, 2 Al at 2.795, 1 Rh at 2.891, 1 Rh at 2.898, 1 Rh at 3.015", "move_off_the_site_ang": 0.34, "bader_charge_e": 1.01, "segregation_on_the_coarser_mesh_eV": -0.82}}, {"height_ang": 3.26, "segregation_energy_eV": {"r2SCAN": -0.029, "PBEsol": -0.114, "RPBE": -0.094}, "r2SCAN": {"without_the_guest": {"neighbours_ang": "2 Al at 2.539, 4 Al at 2.580, 2 Al at 2.648, 1 Rh at 2.924, 1 Rh at 2.955, 1 Rh at 2.972, 2 Rh at 2.979, 1 Rh at 3.028", "bader_charge_e": -2.08}, "neighbours_ang": "1 Rh at 2.586, 2 Al at 2.671, 2 Al at 2.698, 2 Al at 2.720, 2 Al at 2.740, 1 Rh at 2.885, 1 Rh at 2.919, 1 Rh at 2.938, 1 Rh at 3.016, 1 Rh at 3.087", "move_off_the_site_ang": 0.19, "bader_charge_e": 1.19, "segregation_on_the_coarser_mesh_eV": -0.061}}, {"height_ang": 5.34, "segregation_energy_eV": {"r2SCAN": 0.104}, "r2SCAN": {"without_the_guest": {"neighbours_ang": "2 Al at 2.559, 4 Al at 2.580, 2 Al at 2.621, 1 Rh at 2.955, 2 Rh at 2.971, 3 Rh at 2.978", "bader_charge_e": -2.09}, "neighbours_ang": "2 Al at 2.646, 2 Al at 2.665, 1 Al at 2.674, 2 Al at 2.681, 1 Al at 2.689, 1 Rh at 2.844, 3 Rh at 2.947, 2 Rh at 2.998", "move_off_the_site_ang": 0.06, "bader_charge_e": 1.02, "moment_muB": 0.87, "segregation_on_the_coarser_mesh_eV": 0.067}}, {"height_ang": 9.54, "segregation_energy_eV": {"r2SCAN": 0.01}, "r2SCAN": {"without_the_guest": {"neighbours_ang": "6 Al at 2.579, 2 Al at 2.587, 3 Rh at 2.974, 3 Rh at 2.979", "bader_charge_e": -2.13}, "neighbours_ang": "5 Al at 2.638, 2 Al at 2.646, 1 Al at 2.652, 2 Rh at 2.966, 2 Rh at 2.979, 2 Rh at 2.987", "move_off_the_site_ang": 0.0, "bader_charge_e": 0.88, "moment_muB": 1.26, "segregation_on_the_coarser_mesh_eV": 0.012}}, {"height_ang": 11.64, "role": "the reference", "stands_at_eV": 0.0, "r2SCAN": {"without_the_guest": {"neighbours_ang": "8 Al at 2.580, 6 Rh at 2.978", "bader_charge_e": -2.14}, "neighbours_ang": "4 Al at 2.636, 2 Al at 2.641, 2 Al at 2.647, 2 Rh at 2.968, 4 Rh at 2.986", "move_off_the_site_ang": 0.0, "bader_charge_e": 0.86, "moment_muB": 1.28}}], "relaxation_volume_at_the_reference_from_the_cell's_pressure_r2SCAN_ang3": 5.3, "clean_fault_r2SCAN": {"energy_mJ_per_m2": 744, "expansion_along_the_normal_ang": 0.2, "volume_for_each_site_ang3": 13.33}, "perfect_crystal_r2SCAN": {"space_group": "Pm-3m (221)", "unstrained_cell_to_which_the_indices_refer": {"a_ang": 2.979, "b_ang": 2.979, "c_ang": 2.979, "alpha": 90.0, "beta": 90.0, "gamma": 90.0}, "bulk_modulus_at_fixed_shape_and_sites_GPa": 213}, "structures_r2SCAN": {"about": "The atoms are those nearest the guest, in Å from it, with z along the fault's normal.", "cell_ang": [[0.0, 8.425, 0.0], [-8.936, 0.0, 0.0], [-1.489, 0.828, 23.366]], "at_a_height_of_1.15_ang": ["Ti 0.000 0.000 0.000", "Rh -1.451 -0.725 -2.047", "Rh 1.457 -0.727 -2.045", "Al -1.617 -2.084 0.209", "Al 1.625 -2.083 0.210", "Al -0.001 1.487 -2.196", "Al -1.484 2.339 0.164", "Al 1.493 2.337 0.166", "Al -1.503 0.125 2.351", "Al 1.511 0.125 2.349", "Rh -2.872 0.186 0.271", "Rh 2.879 0.186 0.270", "Rh 0.005 -1.939 2.308", "Rh 0.004 2.189 2.328", "Al 0.001 -2.846 -2.027", "Al -2.969 1.359 -2.039", "Al 2.971 1.358 -2.038", "Rh 0.004 -4.017 0.264", "Al 0.002 -0.701 -4.161", "Rh -2.986 -1.987 2.377", "Rh 2.995 -1.987 2.376", "Rh 1.505 3.482 -2.149", "Rh -1.502 3.485 -2.152", "Rh -2.976 2.213 2.359", "Rh 2.986 2.214 2.358", "Rh 0.005 0.110 4.452", "Al -3.007 -2.872 -2.057", "Al 3.008 -2.873 -2.056", "Rh -1.504 1.393 -4.240", "Rh 1.504 1.394 -4.240"], "at_the_reference": ["Ti 0.000 0.000 0.000", "Al -1.521 2.153 0.000", "Al -1.521 -2.153 -0.001", "Al 1.521 2.153 0.001", "Al 1.521 -2.153 0.000", "Al -1.520 0.001 2.160", "Al 1.520 -0.001 -2.160", "Al -1.524 -0.001 -2.165", "Al 1.524 0.001 2.165", "Rh 2.968 0.000 0.001", "Rh -2.968 0.000 -0.001", "Rh 0.000 2.107 -2.115", "Rh 0.000 -2.107 2.115", "Rh 0.000 -2.110 -2.114", "Rh 0.000 2.110 2.114", "Rh 0.000 4.213 0.000", "Rh 0.000 0.000 -4.224", "Rh 0.000 0.000 4.224", "Rh -2.986 -2.113 2.117", "Rh 2.986 2.113 -2.117", "Rh -2.986 2.114 2.117", "Rh 2.986 -2.114 -2.117", "Rh 2.986 2.114 2.117", "Rh -2.986 2.113 -2.117", "Rh 2.986 -2.113 2.117", "Rh -2.986 -2.114 -2.117"]}, "notes_on_the_results": {"doubts": ["The guest's moment differs by over 1 μB between sites, so their energies are of unlike magnetic states."]}, "run_times": ["r²SCAN relaxation of the perfect crystal, in the DFT code (2 atoms): 13 s on 8 vCPUs (AMD EPYC).", "a search of a boundary's structures on the learned potential PET-MAD (22 atoms): 45 s on 16 vCPUs (AMD EPYC).", "r²SCAN relaxation of a fault, with single points of it and of the perfect crystal, in the DFT code (22 atoms): 514 s on 16 vCPUs (AMD EPYC).", "a search of a guest's sites and forms on the learned potential PET-MAD (132 atoms): 49 s on 16 vCPUs (AMD EPYC).", "r²SCAN runs of the wide cell without a guest, in the DFT code, 2 runs (132 atoms): 190 to 329 s each on 16 vCPUs (AMD EPYC).", "r²SCAN relaxation and single point of a guest at one site, in the DFT code, 4 runs (132 atoms): 1,372 to 5,090 s each on 16 vCPUs (AMD EPYC, AMD EPYC 9755, Intel Xeon).", "r²SCAN relaxation and single point of a guest at one site, in the DFT code, 5 runs (132 atoms): 1,185 to 4,380 s each on 32 vCPUs (AMD EPYC, AMD EPYC 9755, Intel Xeon 6975P-C).", "r²SCAN relaxation and single point of a guest at one site, in the DFT code (132 atoms): 73 s on one H100.", "PBEsol search for the perfect crystal's volume, in the DFT code (2 atoms): 5 s on 8 vCPUs (AMD EPYC).", "PBEsol single points on r²SCAN's structures, in the DFT code, 3 runs (132 atoms): 700 to 1,084 s each on 16 vCPUs (Intel Xeon, Intel Xeon 6975P-C).", "RPBE search for the perfect crystal's volume, in the DFT code (2 atoms): 7 s on 8 vCPUs (AMD EPYC).", "RPBE single points on r²SCAN's structures, in the DFT code, 3 runs (132 atoms): 744 to 802 s each on 16 vCPUs (Intel Xeon 6975P-C)."]}